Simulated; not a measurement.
{"material": "P2₁/c Pd₇Se₂(10-1) on Pnma MoO₃(100)", "family": "metals on semiconductors and insulators", "design": {"substrate": "MoO3", "film": "Pd7Se2", "fit": 1}, "method": "One abrupt interface between two stoichiometric slabs in vacuum, at 0 K, with the film strained to the substrate. Indices are on the axes of each space group's standard setting. Each crystal was relaxed beforehand in r²SCAN+rVV10 in VASP. The learned potential PET-MAD ranked its faces and endings, and with D3 chose the arrangement, and but for magnetic metals and some other magnets set the film's thinning and inner displacements and each slab's far face, which DFT holds as they are. r²SCAN+rVV10 in our DFT code (PAW, 480 eV, dipole correction) relaxed up to 6 Å on each side of the interface, and the same atoms of each slab alone, for up to three pairs of endings. The values are those of the pair with the highest work of separation less the cost of its two cuts, which is the potential's less what the bare slabs gain in DFT. Band edges are those of the unstrained bulk crystals in HSE06, plus any spin–orbit shift from r²SCAN in VASP, lined up by the atoms' potentials in each slab's middle, and followed to the interface along any field there.", "check_against_measurements": {"summary": "The barriers were compared with published measurements on 249 pairs, whatever face was measured and with a pair's two barriers related by its measured gap, and were 0.45 eV off for electrons and 0.53 for holes (root mean square), with the largest misses on wide gaps. Their differences between two substrates under one metal beat predicting none, though for electrons only narrowly without the gaps of over 5 eV, but those between two metals on one substrate didn't: they were 0.44 eV off against 0.38, though 70% of those measured at 0.2 eV or more had the right sign. The works were compared with those of 62 pairs, mostly from liquid drops on ceramics or glass and then raised by 28% (the median by which the solid metals' calculated surface energies exceed their liquids' measured surface tensions), and were 0.76 J/m² too high on average, most of all on nitrides, SiC and diamond, and their differences were worse than predicting none (1.04 against 0.54 J/m²). The dipole is unchecked. Where two metals' barriers were calculated to differ by 0.65 eV or more, the measured difference was typically a third of that, so a ranking of metals is the calculation's, and may not hold in real contacts. The 25 electron barriers that were calculated at 0.6 eV or less, with 1.5 eV or more for holes, were 0.5 eV too low on average. About a fifth of the library was added after this comparison: most of its magnets, ordered alloys and semimetals, every crystal of over 24 atoms, and those with Pr, Nd or a noble gas. Eleven electron barriers with those metals, seven of them Cr's, were then 0.77 eV off, or 0.43 without Cr on BN, which was 2.2 eV too low. Three more were stopped unfinished.", "properties": {"electron barrier": {"bar": "missed, with an error in a change of substrate of 0.63 eV, against a bar of 0.40 and 1.31 for predicting no change", "least_change_taken_as_resolved": "0.65 eV"}, "hole barrier": {"bar": "missed, with an error in a change of substrate of 0.80 eV, against a bar of 0.40 and 1.71 for predicting no change", "least_change_taken_as_resolved": "0.8 eV"}}, "failed": {"a barrier's change between two metals on one substrate": "an error of 0.44 eV, against a bar of 0.40 and 0.38 for predicting no change", "work of separation": "an error in a change of 1.04 J/m², against a bar of 0.45 and 0.54 for predicting no change"}}, "known_limit": "Against measurements of liquid metals on crystals with a gap, this method's works of separation did worse than predicting no change. They are those of ideal, clean faces, and can be many times the measured ones, above all on diamond, SiC and nitrides.", "warnings": ["Nothing tests how far the two crystals would react in time, or whether this interface could be grown. Other faces, endings or oxygen contents can give very different values."], "caution": "Some of these results are doubtful; see the notes after them.", "substrate": {"formula": "MoO3", "space_group": "Pnma", "lattice_lengths_A": [13.616, 3.687, 3.901], "face": "(100)", "cells_in_the_ending": 1, "outer_planes_before_relaxing": "O, MoO at 1.8 Å, O at 2.2 Å", "on_the_relaxed_bare_face": "each element's outermost atom lies at a depth of 0.0 Å for O and 1.7 Å for Mo", "hse06_gap_eV": 3.2, "r2scan_rvv10_gap_without_spin_orbit_coupling_eV": 2.25, "spin_orbit_coupling_included": true, "bare_ionisation_energy_eV": 9.53, "bare_electron_affinity_eV": 6.33}, "film": {"formula": "Pd7Se2", "space_group": "P2_1/c", "lattice_lengths_A": [5.568, 5.364, 9.458], "face": "(10-1)", "cells_in_the_ending": 1, "outer_planes_before_relaxing": "Pd, Se at 0.5 Å, Pd₃ at 1.0 Å, Pd₃ at 1.4 Å", "on_the_relaxed_bare_face": "each element's outermost atom lies at a depth of 0.0 Å for Se and 0.0 Å for Pd", "note": "The lattice lengths are the unstrained crystal's, and the bare levels the strained film's.", "bare_work_function_eV": 5.05}, "fit": "1 cell of Pd₇Se₂(10-1) on 4 of MoO₃(100), with [010] along [011], in 57.5 Å² and 141 atoms; the film is strained by +3.2% and −2.5% in the plane and −0.3% along its normal", "values": {"electron_barrier_eV": 0.28, "hole_barrier_eV": 2.92, "work_of_separation_J_per_m2": 0.69, "shortest_distance_across_A": 2.1, "interface_dipole_eV": -1.56}, "standard_errors": {"electron_barrier_eV": 0.2, "hole_barrier_eV": 0.2, "interface_dipole_eV": 0.2}, "definitions": {"electron_barrier_eV": "The substrate's conduction edge less the Fermi level.", "hole_barrier_eV": "The Fermi level less the substrate's valence edge.", "work_of_separation_J_per_m2": "The energy to part the interface into two relaxed slabs, with the film still strained.", "shortest_distance_across_A": "The shortest distance between an atom of the substrate and one of the film.", "interface_dipole_eV": "How far joining raises the film's levels against the substrate's, from where a common vacuum level puts them.", "standard_errors": "Rough allowances for tied endings, a field in a slab, charge in r²SCAN's bands or a semimetal's gap on the k-mesh. They aren't statistical, and leave out the method's own error."}, "search": ["the learned potential PET-MAD, with D3's dispersion, relaxed 48 placings of 3 pairs of endings, and has a work of separation of 0.81 J/m² for this one", "MoO₃ ends, before relaxing and in one cell of its face, in O, MoO at 1.8 Å, O at 2.2 Å", "Pd₇Se₂ ends, before relaxing and in one cell of its face, in Pd, Se at 0.5 Å, Pd₃ at 1.0 Å, Pd₃ at 1.4 Å"], "other_endings": ["in the same DFT with Pd₇Se₂ ending in Se, Pd₃ at 0.5 Å, Pd₃ at 0.9 Å, Se at 1.4 Å, which ranks 0.12 J/m² behind: electron barrier 0.28 eV, hole barrier 2.92 eV, dipole −1.54 eV and work of separation 0.61 J/m², with a bare work function of 5.07 eV for Pd₇Se₂ and Pd–O nearest across (its joined cell's furthest atom, of O, moved 0.42 Å; less sure, for charge in r²SCAN's own bands)", "in the same DFT with Pd₇Se₂ ending in Se, Pd at 0.5 Å, Se at 1.0 Å, Pd₃ at 1.5 Å, which ranks 0.31 J/m² behind: electron barrier 0.28 eV, hole barrier 2.93 eV, dipole −1.53 eV and work of separation 0.47 J/m², with a bare work function of 5.08 eV for Pd₇Se₂ and Pd–O nearest across (its joined cell's furthest atom, of Se, moved 0.70 Å; less sure, for charge in r²SCAN's own bands)"], "bonding": "shortest distance across 2.10 Å (Pd–O, the film's atom first); contacts within 1.17 times their covalent radii and 0.7 Å of both atoms' shortest: Pd–O 7.0 per nm² at 2.10–2.38 Å", "structure": {"cell_A": [[3.687, 3.901, 0.0], [-7.374, 7.803, 0.0], [0.0, 0.0, 46.08]], "symbols": "O Mo O O O O Mo O O Mo O O O O Mo O O Mo O O O O Mo O O Mo O O O O Mo O O Mo O O O O Mo O O Mo O O O O Mo O O Mo O O O O Mo O O Mo O O O O Mo O O Mo O O O O Mo O O Mo O O O O Mo O O Mo O O O O Mo O O Mo O O O O Mo O Se Pd Pd Pd Pd Pd Pd Se Pd Se Pd Pd Pd Pd Pd Pd Se Pd Se Pd Pd Pd Pd Pd Pd Se Pd Se Pd Pd Pd Pd Pd Pd Se Pd Se Pd Pd Pd Pd Pd Pd Se Pd", "substrate_atoms": 96, "positions_from_the_learned_potential_A": [[-2.77, 4.01, 6.79], [-2.77, 4.18, 8.45], [-2.77, 5.92, 8.66], [-0.93, 3.89, 8.99], [-2.77, 7.8, 10.82], [-0.93, 5.78, 11.12], [-0.92, 7.51, 11.35], [-0.92, 7.67, 13.02], [-2.77, 5.72, 13.61], [-2.77, 5.55, 15.28], [-2.77, 7.72, 15.5], [-0.92, 5.85, 15.81], [-2.77, 5.85, 17.63], [-0.92, 3.98, 17.94], [-0.92, 6.15, 18.16], [-0.92, 5.99, 19.82], [-2.77, 4.04, 20.42], [-2.76, 4.19, 22.07], [-2.74, 5.92, 22.32], [-0.94, 3.88, 22.7], [-2.8, 7.81, 24.4], [-0.93, 5.79, 24.78], [-0.96, 7.52, 24.95], [-1.26, 7.69, 26.64], [-2.77, 7.92, 6.79], [-2.77, 8.09, 8.45], [-2.77, 9.82, 8.66], [-0.93, 7.79, 8.99], [-6.46, 7.8, 10.82], [-4.61, 5.78, 11.12], [-4.61, 7.51, 11.35], [-4.61, 7.67, 13.02], [-2.77, 9.62, 13.61], [-2.77, 9.45, 15.28], [-6.45, 7.72, 15.5], [-4.61, 5.85, 15.81], [-2.77, 9.75, 17.63], [-0.92, 7.89, 17.94], [-4.61, 6.15, 18.16], [-4.61, 5.99, 19.82], [-2.77, 7.94, 20.42], [-2.76, 8.1, 22.08], [-2.78, 9.83, 22.31], [-0.9, 7.83, 22.7], [-6.45, 7.8, 24.39], [-4.62, 5.78, 24.84], [-4.61, 7.52, 24.92], [-4.68, 7.83, 26.62], [-6.45, 7.92, 6.79], [-6.45, 8.09, 8.45], [0.92, 2.02, 8.66], [-4.61, 7.79, 8.99], [0.92, 3.9, 10.82], [-4.61, 9.68, 11.12], [2.76, 3.61, 11.35], [2.77, 3.77, 13.02], [0.92, 1.82, 13.61], [0.92, 1.65, 15.28], [0.92, 3.82, 15.5], [-4.61, 9.75, 15.81], [0.92, 1.95, 17.63], [-4.61, 7.89, 17.94], [-4.61, 10.05, 18.16], [-4.61, 9.89, 19.82], [-6.45, 7.94, 20.42], [-6.44, 8.11, 22.07], [0.93, 2.04, 22.31], [-4.61, 7.78, 22.63], [0.95, 3.93, 24.45], [-4.63, 9.67, 24.66], [2.78, 3.59, 24.87], [2.98, 3.69, 26.59], [0.92, 4.01, 6.79], [0.92, 4.18, 8.45], [0.92, 5.92, 8.66], [2.76, 3.89, 8.99], [-2.77, 3.9, 10.82], [-0.93, 1.88, 11.12], [-0.92, 3.61, 11.35], [-0.92, 3.77, 13.02], [0.92, 5.72, 13.61], [0.92, 5.55, 15.28], [-2.77, 3.82, 15.5], [-0.92, 1.95, 15.81], [0.92, 5.85, 17.63], [2.77, 3.98, 17.94], [-0.92, 2.25, 18.16], [-0.92, 2.08, 19.82], [0.92, 4.04, 20.42], [0.91, 4.19, 22.08], [0.9, 5.93, 22.33], [2.76, 3.94, 22.66], [-2.77, 3.88, 24.66], [-0.89, 1.89, 24.87], [-0.9, 3.63, 25.0], [-0.68, 3.89, 26.67], [-2.33, 5.94, 39.29], [-1.03, 3.28, 38.74], [-6.19, 9.05, 38.79], [-2.01, 8.3, 38.62], [-4.46, 6.91, 38.31], [-0.05, 5.95, 38.45], [2.05, 4.03, 38.24], [-3.21, 10.5, 38.65], [-3.13, 4.53, 37.47], [0.45, 2.65, 36.96], [-4.13, 9.28, 36.68], [-2.42, 6.98, 36.31], [-1.86, 2.07, 36.32], [-0.7, 4.74, 36.06], [-6.8, 8.05, 36.21], [-5.09, 5.79, 35.79], [-0.13, 7.2, 35.46], [1.65, 3.52, 35.04], [-4.11, 7.74, 34.63], [-2.8, 5.13, 34.15], [-0.91, 2.91, 33.93], [-3.47, 10.13, 33.95], [-6.0, 8.92, 33.65], [-1.78, 7.78, 33.64], [0.25, 5.71, 33.46], [2.78, 4.42, 33.09], [-4.82, 6.46, 32.62], [-1.43, 4.52, 32.1], [1.1, 3.23, 31.77], [-4.19, 8.99, 31.49], [-3.69, 3.94, 31.51], [-2.5, 6.64, 31.22], [-1.42, 2.13, 31.24], [-6.85, 7.78, 30.99], [-1.9, 9.12, 30.58], [-0.24, 5.39, 30.19], [1.55, 1.89, 29.66], [-4.46, 6.91, 29.29], [-2.68, 4.77, 29.08], [2.05, 4.23, 29.1], [-0.5, 2.97, 28.81], [-3.55, 9.57, 28.77], [-1.58, 7.56, 28.74], [0.86, 6.34, 28.31], [-6.58, 8.28, 27.95]], "relaxed_positions_A": [[-2.77, 4.01, 6.79], [-2.77, 4.18, 8.45], [-2.77, 5.92, 8.66], [-0.93, 3.89, 8.99], [-2.77, 7.8, 10.82], [-0.93, 5.78, 11.12], [-0.92, 7.51, 11.35], [-0.92, 7.67, 13.02], [-2.77, 5.72, 13.61], [-2.77, 5.55, 15.28], [-2.77, 7.72, 15.5], [-0.92, 5.85, 15.81], [-2.77, 5.85, 17.63], [-0.92, 3.98, 17.94], [-0.92, 6.15, 18.16], [-0.92, 5.99, 19.82], [-2.77, 4.04, 20.42], [-2.77, 4.18, 22.08], [-2.75, 5.92, 22.3], [-0.94, 3.9, 22.66], [-2.79, 7.78, 24.4], [-0.93, 5.81, 24.76], [-0.96, 7.57, 24.96], [-1.21, 7.67, 26.66], [-2.77, 7.92, 6.79], [-2.77, 8.09, 8.45], [-2.77, 9.82, 8.66], [-0.93, 7.79, 8.99], [-6.46, 7.8, 10.82], [-4.61, 5.78, 11.12], [-4.61, 7.51, 11.35], [-4.61, 7.67, 13.02], [-2.77, 9.62, 13.61], [-2.77, 9.45, 15.28], [-6.45, 7.72, 15.5], [-4.61, 5.85, 15.81], [-2.77, 9.75, 17.63], [-0.92, 7.89, 17.94], [-4.61, 6.15, 18.16], [-4.61, 5.99, 19.82], [-2.77, 7.94, 20.42], [-2.77, 8.09, 22.08], [-2.79, 9.83, 22.29], [-0.92, 7.85, 22.67], [-6.45, 7.75, 24.36], [-4.61, 5.8, 24.85], [-4.63, 7.57, 24.93], [-4.78, 7.82, 26.63], [-6.45, 7.92, 6.79], [-6.45, 8.09, 8.45], [0.92, 2.02, 8.66], [-4.61, 7.79, 8.99], [0.92, 3.9, 10.82], [-4.61, 9.68, 11.12], [2.76, 3.61, 11.35], [2.77, 3.77, 13.02], [0.92, 1.82, 13.61], [0.92, 1.65, 15.28], [0.92, 3.82, 15.5], [-4.61, 9.75, 15.81], [0.92, 1.95, 17.63], [-4.61, 7.89, 17.94], [-4.61, 10.05, 18.16], [-4.61, 9.89, 19.82], [-6.45, 7.94, 20.42], [-6.45, 8.1, 22.08], [0.93, 2.04, 22.29], [-4.61, 7.8, 22.62], [0.92, 3.88, 24.41], [-4.64, 9.68, 24.69], [2.77, 3.64, 24.89], [3.01, 3.68, 26.6], [0.92, 4.01, 6.79], [0.92, 4.18, 8.45], [0.92, 5.92, 8.66], [2.76, 3.89, 8.99], [-2.77, 3.9, 10.82], [-0.93, 1.88, 11.12], [-0.92, 3.61, 11.35], [-0.92, 3.77, 13.02], [0.92, 5.72, 13.61], [0.92, 5.55, 15.28], [-2.77, 3.82, 15.5], [-0.92, 1.95, 15.81], [0.92, 5.85, 17.63], [2.77, 3.98, 17.94], [-0.92, 2.25, 18.16], [-0.92, 2.08, 19.82], [0.92, 4.04, 20.42], [0.9, 4.19, 22.08], [0.89, 5.94, 22.31], [2.76, 3.96, 22.64], [-2.77, 3.87, 24.55], [-0.92, 1.89, 24.89], [-0.91, 3.67, 24.98], [-0.72, 3.91, 26.66], [-2.3, 5.98, 39.35], [-1.0, 3.32, 38.8], [-6.17, 9.08, 38.85], [-1.98, 8.34, 38.68], [-4.43, 6.94, 38.37], [-0.03, 5.98, 38.52], [2.08, 4.06, 38.3], [-3.19, 10.53, 38.71], [-3.1, 4.56, 37.53], [0.47, 2.68, 37.02], [-4.1, 9.31, 36.74], [-2.4, 7.01, 36.37], [-1.84, 2.1, 36.39], [-0.68, 4.78, 36.12], [-6.78, 8.08, 36.27], [-5.07, 5.83, 35.85], [-0.1, 7.23, 35.52], [1.68, 3.56, 35.1], [-4.08, 7.78, 34.69], [-2.77, 5.16, 34.21], [-0.88, 2.94, 33.99], [-3.44, 10.17, 34.01], [-5.98, 8.95, 33.71], [-1.75, 7.81, 33.7], [0.27, 5.74, 33.52], [2.8, 4.47, 33.15], [-4.79, 6.48, 32.67], [-1.39, 4.55, 32.16], [1.18, 3.25, 31.77], [-4.14, 9.06, 31.57], [-3.65, 3.97, 31.56], [-2.49, 6.71, 31.27], [-1.36, 2.2, 31.28], [-6.82, 7.85, 31.05], [-1.88, 9.13, 30.66], [-0.21, 5.44, 30.25], [1.61, 1.87, 29.67], [-4.46, 6.93, 29.31], [-2.65, 4.77, 29.17], [2.08, 4.28, 29.18], [-0.44, 3.03, 28.85], [-3.48, 9.6, 28.83], [-1.56, 7.62, 28.75], [0.92, 6.36, 28.35], [-6.62, 8.33, 27.95]], "largest_force_eV_per_A": 0.072}, "notes_on_the_results": {"warnings": ["The Fermi level has reached r²SCAN's own conduction band, whose carriers hold it back, so the barriers are less sure. The edges are read just behind the relaxed atoms."]}, "run_times": ["structure search with the learned potential PET-MAD and D3 (141 atoms): 393 s on 16 vCPUs (Intel Xeon).", "r²SCAN+rVV10 potentials and edges of a bulk crystal in our DFT code (16 atoms): 6 s on 16 vCPUs (AMD EPYC).", "HSE06 band edges of a bulk crystal in our DFT code (16 atoms): 13 s on 16 vCPUs (Intel Xeon).", "r²SCAN+rVV10 relaxation of a slab in our DFT code, 7 runs (45 to 141 atoms): 64 to 1,115 s each on 16 vCPUs (AMD EPYC).", "r²SCAN+rVV10 single point of a slab in our DFT code, 7 runs (45 to 141 atoms): 52 to 534 s each on 16 vCPUs (AMD EPYC, Intel Xeon)."]}